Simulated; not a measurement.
{"reaction": "Co(tmeda)Cl2 + SiCl3 → Co(tmeda)Cl + SiCl4", "what": "Abstraction in the gas: SiCl3 takes Cl from Co.", "abbreviations": {"tmeda": "tetramethylethylenediamine, C6H16N2"}, "about": "One reaction of two uncharged molecules in the gas. The first is a precursor for atomic layer or chemical vapour deposition, a fragment of one or the product of its earlier exchanges, and the other a co-reactant, etchant, by-product or radical that it may meet. Such reactions run where doses overlap, and are only analogues of those on a surface. The reaction was listed by rule, so the same pair may react faster in another way, and its molecules may never have been made. Each is taken as a monomer, though some, such as BH3 and many of Al's, dimerise. Formulas show which atoms are joined, and no multiple bonds.", "method": {"program": "PySCF 2.15.1, in Gaussian basis sets with density fitting. Elements beyond Kr have scalar-relativistic core potentials, and lighter ones no relativity.", "search": "The learned potential OrbMol-v2 searched each molecule's shapes, conformers and spins. It sought the path from random guesses with the bonds half made, and by drawing the free molecules together, and followed each saddle down on both sides. Isomers of one complex are taken to interconvert freely.", "structures": "The lowest few forms of each molecule and the lowest path's saddles were relaxed in ωB97X-D3(BJ), in def2-TZVP with def2-SVP on C and H. So were that path's intermediates, and the reactants' complex and the deepest one where the potential binds them by over 34 kJ/mol, in one whole spin. That functional also gave the harmonic vibrations (by finite differences), the dipoles, the Mayer bond orders and the Hirshfeld charges, whose free atoms are spherical, spin-restricted Hartree–Fock ones.", "energies": "Single points on those structures in def2-TZVPD, with no counterpoise correction. ωB97M-V is the main method, and each molecule has the spin that is lowest in it. Open shells are unrestricted, and so is a singlet saddle, pair's complex or molecule with a partly filled d shell, where ωB97X-D3(BJ) finds that lower. Those states were tested for stability only in that functional, from which the others start. The d⁰ molecules of Cr, Ru and Os were tested too, unless a doubt says otherwise, but are taken as open shells only where all four functionals prefer that by 8 kJ/mol or more, since exact exchange favours it. Other singlet molecules are restricted and untested. r²SCAN has no exact exchange, and usually puts barriers too low. Spin–orbit coupling is left out, but for the levels of free O, OH and halogen atoms, which are from separate first-order PBE0 runs in our DFT code.", "thermal_terms": "Ideal gases at 1 bar, of rigid rotors with unscaled harmonic vibrations, each in one conformer. The entropy of modes under about 100 cm⁻¹ is damped by Grimme's formula. All the methods share these terms."}, "known_errors": ["Against measurements on small molecules, ωB97M-V missed three of our five marks. Its reaction enthalpies are off by 7 kJ/mol on average (8%) in 27 cases with no transition metal, which passed, and by 20 (24%) in 14 with one, which missed. Its 16 rates of abstraction are off threefold on average, which passed. Its 12 other rates are off twentyfold, and their changes between like cases by 106%, which missed. The worst are its only two of transition metals: Ti(NMe2)4 with NH3 is ten million times too slow, for no known reason, and Fe(CO)4 with H2, which changes spin, 20,000 times too fast. Its 20 activation energies are off by 7 kJ/mol (42%), which missed. In that order CCSD(T), which lacks that Ti case, is off by 6%, 16%, elevenfold, eightfold and 21%. Four more cases have no calculated rate. Nearly all the rates are of silanes and germanes, and none is of Mo, W, Ru, Rh or Ir, nor of an exchange between centres, a silylation, an addition to an oxo or a transfer of O.", "In 47 random cases with a rate, most of them small, a separate search from other random starts gave one over ten times higher in 1 (2%), by 300,000 times, and over ten times lower in 2.", "DFT refines only the potential's lowest saddle for a stage, unless that fails. "], "molecules": {"Co(tmeda)Cl2": {"spin": "quartet", "reacting_bonds": ["Co–Cl 2.21 Å, order 0.85"], "charges_e": ["Co +0.26"], "dipole_D": 8.75, "symmetry_number": 2}, "SiCl3": {"spin": "doublet", "dipole_D": 0.59, "symmetry_number": 3}, "Co(tmeda)Cl": {"spin": "triplet", "charges_e": ["Co -0.02"], "dipole_D": 9.25, "symmetry_number": 1}, "SiCl4": {"spin": "singlet", "reacting_bonds": ["Si–Cl 2.02 Å, order 1.25"], "charges_e": ["Si +0.34"], "dipole_D": 0.01, "symmetry_number": 12}}, "reaction_enthalpy_at_298_K_kJ_mol": {"ωB97M-V": -54.4, "PW6B95-D3(BJ)": -38.5, "PBE0-D3(BJ)": -29.9, "r²SCAN-D4": -37.8, "range": "24.5 kJ/mol, 61% of their mean size", "signs": "agree"}, "of_which_zero_point_kJ_mol": -1.3, "reaction_entropy_at_298_K_J_mol_K": -9.4, "ωB97M-V_reaction_free_energy_at_1_bar_kJ_mol": {"100 °C": -50.8, "200 °C": -49.6, "300 °C": -48.3, "400 °C": -47.0}, "paths": [{"whole_spin": "triplet", "tries": 277, "path": "The lowest found, which DFT didn't confirm whole, so it has no rate. A lower one may exist.", "stages": [{"no_saddle_in_DFT": "The potential has one between the reactants' complex and the products' complex. Its run crashed, or ran out of time or memory."}], "lowest_complexes_found": [{"what": "the reactants' complex", "enthalpy_over_the_free_reactants_at_298_K_kJ_mol": {"ωB97M-V": -96.4, "PW6B95-D3(BJ)": -97.5, "PBE0-D3(BJ)": -93.0, "r²SCAN-D4": -113.4, "range": "20.4 kJ/mol, 20% of their mean size", "signs": "agree"}, "entropy_at_298_K_J_mol_K": -201.4, "parting": ["Co–Cl 2.19 Å, order 0.87"], "forming": ["Si–Cl 2.80 Å, order 0.15"], "other_bonds_between_the_two": ["Co–Si 2.31 Å, order 0.72"], "charge_on_the_first_reactants_atoms_e": 0.13, "spin_on_them": 2.29}]}], "doubts": ["Some of these results are doubtful; see the notes after them."], "notes_on_the_results": {"doubts": ["A complex mixes spins (⟨S²⟩ is 2.25 in ωB97M-V, for 2), so one determinant describes it poorly, and nothing was projected out."]}, "run_times": ["search over shapes, conformers and spins, with the learned potential OrbMol-v2, 2 runs (26 to 27 atoms): 81 to 89 s each on 16 vCPUs (AMD EPYC).", "ωB97X-D3(BJ) relaxations and vibrations, and single points in four functionals, in PySCF, 2 runs (26 to 27 atoms): 5,452 to 9,839 s each on 16 vCPUs (AMD EPYC).", "search over shapes, conformers and spins, with the learned potential OrbMol-v2, 2 runs (4 to 5 atoms): 10 to 13 s each on 4 vCPUs (AMD EPYC, Intel Xeon).", "ωB97X-D3(BJ) relaxations and vibrations, and single points in four functionals, in PySCF (4 atoms): 217 s on 4 vCPUs (AMD EPYC).", "ωB97X-D3(BJ) relaxations and vibrations, and single points in four functionals, in PySCF (5 atoms): 105 s on 8 vCPUs (AMD EPYC).", "search for a reaction's path, with the learned potential OrbMol-v2, 2 runs (31 atoms): 2,155 to 2,569 s each on 16 vCPUs (AMD EPYC).", "a saddle search in PySCF, with no result as it passed its time limit: 60,004 s on 32 vCPUs (AMD EPYC).", "a saddle search in PySCF, with no result as it passed its time limit: 60,004 s on 60 vCPUs (AMD EPYC).", "ωB97X-D3(BJ) relaxation of a complex, its vibrations, and single points in four functionals, in PySCF (31 atoms): 13,706 s on 32 vCPUs (AMD EPYC)."]}